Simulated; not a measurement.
{"series": "The 180° wall on (10-10), the zigzag inversion boundary IDB*, in AlN with about 58% of its Al replaced, in arrangement 1", "what_changes": "the guests", "about": "These values are gathered from the members' own records, and the series may have further members that aren't given here. A pair of members is compared in the methods that have both. The methods disagree on it if two put it in opposite orders, each by more than any stated margin, and it's otherwise too close to tell if one is within that margin. Signs are counted likewise. A percentage is null where the mean size is within the margin. Agreement between methods doesn't show that they're right.", "quantities": [{"quantity": "the wall's energy, in mJ/m²", "methods_and_checks": ["Plane-wave PAW DFT at 0 K in the DFT code. The structures are r²SCAN+rVV10's, and the other methods are single points on those, scaled to their own lattices. No directly measured wall energy was found to check these against."], "members": [{"member": "Ga", "r²SCAN+rVV10": 318.0, "r²SCAN": 302.0, "PBEsol": 301.0, "LDA": 320.0, "HSE06": 298.0}, {"member": "In", "r²SCAN+rVV10": 263.0, "r²SCAN": 249.0, "PBEsol": 243.0, "LDA": 260.0, "HSE06": 239.0}], "agreement": {"margin": 10.0, "all methods": {"on_each_member's_sign": {"agree": 2, "disagree": 0}, "on_each_pair's_order": {"agree": 1, "disagree": 0}}, "r²SCAN against r²SCAN+rVV10": {"on_each_member's_sign": {"agree": 2, "disagree": 0}, "on_each_pair's_order": {"agree": 1, "disagree": 0}, "mean_difference": -15.0, "mean_absolute_difference_as_percent_of_the_mean_size": 5.2, "mean_absolute_difference_in_changes_between_members_as_percent_of_their_mean_size": 3.6}, "PBEsol against r²SCAN+rVV10": {"on_each_member's_sign": {"agree": 2, "disagree": 0}, "on_each_pair's_order": {"agree": 1, "disagree": 0}, "mean_difference": -18.5, "mean_absolute_difference_as_percent_of_the_mean_size": 6.4, "mean_absolute_difference_in_changes_between_members_as_percent_of_their_mean_size": 5.5}, "LDA against r²SCAN+rVV10": {"on_each_member's_sign": {"agree": 2, "disagree": 0}, "on_each_pair's_order": {"agree": 1, "disagree": 0}, "mean_difference": -0.5, "mean_absolute_difference_as_percent_of_the_mean_size": 0.9, "mean_absolute_difference_in_changes_between_members_as_percent_of_their_mean_size": 9.1}, "HSE06 against r²SCAN+rVV10": {"on_each_member's_sign": {"agree": 2, "disagree": 0}, "on_each_pair's_order": {"agree": 1, "disagree": 0}, "mean_difference": -22.0, "mean_absolute_difference_as_percent_of_the_mean_size": 7.6, "mean_absolute_difference_in_changes_between_members_as_percent_of_their_mean_size": 7.3}}}, {"quantity": "the mean barrier to one step of the wall, in mJ/m²", "methods_and_checks": ["Plane-wave PAW DFT at 0 K in the DFT code. The structures are r²SCAN+rVV10's, and the other methods are single points on those, scaled to their own lattices. These barriers are for a periodic cell, and none has been checked against a measurement. In AlN eight defects' effects on one changed by 100% of their mean size, on average, in a cell of twice the area. The wall was held flat, so that all the rows of atoms in one plane reverse together. A wall that moves row by row meets lower barriers."], "members": [{"member": "Ga", "r²SCAN+rVV10": 565.0, "r²SCAN": 563.0, "PBEsol": 525.0, "LDA": 552.0, "HSE06": 564.0}, {"member": "In", "note": "Band 3 didn't fully converge, and the largest force at its top is 0.04 eV/Å.", "r²SCAN+rVV10": 512.0, "r²SCAN": 510.0, "PBEsol": 478.0, "LDA": 502.0, "HSE06": 512.0}], "agreement": {"margin": 10.0, "all methods": {"on_each_member's_sign": {"agree": 2, "disagree": 0}, "on_each_pair's_order": {"agree": 1, "disagree": 0}}, "r²SCAN against r²SCAN+rVV10": {"on_each_member's_sign": {"agree": 2, "disagree": 0}, "on_each_pair's_order": {"agree": 1, "disagree": 0}, "mean_difference": -2.0, "mean_absolute_difference_as_percent_of_the_mean_size": 0.4, "mean_absolute_difference_in_changes_between_members_as_percent_of_their_mean_size": 0.0}, "PBEsol against r²SCAN+rVV10": {"on_each_member's_sign": {"agree": 2, "disagree": 0}, "on_each_pair's_order": {"agree": 1, "disagree": 0}, "mean_difference": -37.0, "mean_absolute_difference_as_percent_of_the_mean_size": 6.9, "mean_absolute_difference_in_changes_between_members_as_percent_of_their_mean_size": 11.3}, "LDA against r²SCAN+rVV10": {"on_each_member's_sign": {"agree": 2, "disagree": 0}, "on_each_pair's_order": {"agree": 1, "disagree": 0}, "mean_difference": -11.5, "mean_absolute_difference_as_percent_of_the_mean_size": 2.1, "mean_absolute_difference_in_changes_between_members_as_percent_of_their_mean_size": 5.7}, "HSE06 against r²SCAN+rVV10": {"on_each_member's_sign": {"agree": 2, "disagree": 0}, "on_each_pair's_order": {"agree": 1, "disagree": 0}, "mean_difference": -0.5, "mean_absolute_difference_as_percent_of_the_mean_size": 0.1, "mean_absolute_difference_in_changes_between_members_as_percent_of_their_mean_size": 1.9}}}]}